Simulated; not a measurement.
{"material": "Fm-3m PbS(100) on P4₁2₁2 TeO₂(101)", "family": "junctions of semiconductors and insulators", "design": {"substrate": "TeO2", "film": "PbS", "fit": 1}, "method": "One abrupt interface between two stoichiometric slabs in vacuum, at 0 K, with the film strained to the substrate. Indices are on the axes of each space group's standard setting. Each crystal was relaxed beforehand in r²SCAN+rVV10 in VASP. The learned potential PET-MAD ranked its faces and endings, and with D3 chose the arrangement, and but for magnetic metals and some other magnets set the film's thinning and inner displacements and each slab's far face, which DFT holds as they are. r²SCAN+rVV10 in our DFT code (PAW, 480 eV, dipole correction) relaxed up to 6 Å on each side of the interface, and the same atoms of each slab alone, for up to three pairs of endings. The values are those of the pair with the highest work of separation less the cost of its two cuts, which is the potential's less what the bare slabs gain in DFT. Band edges are those of the unstrained bulk crystals in HSE06, plus any spin–orbit shift, lined up by the atoms' potentials in each slab's middle, and followed to the interface along any field there. The spin–orbit shifts of PbS are HSE06's own, on that build. They're how far the whole zone's edges move, against the mean potential, when the coupling is turned on. The spin–orbit shifts of TeO₂ are from r²SCAN in VASP.", "check_against_measurements": {"summary": "The valence offsets were compared with published measurements on 103 pairs, whatever face was measured, and the conduction offsets on 40, many of them derived from measured gaps. They were 0.91 and 0.93 eV off (root mean square). Half of the valence offsets were within 0.38 eV, but 19 missed by over 1 eV, and the worst by 3.9 eV. Sorted afterwards, those with a face that is said to be made neutral by a partly filled plane, or with a warning of a field, did no better than predicting no change, and those with a gap of over 6 eV were about 1.2 eV off. The work and the dipole are unchecked. About a fifth of the library was added after this comparison: most of its magnets, ordered alloys and semimetals, every crystal of over 24 atoms, and those with Pr, Nd or a noble gas.", "properties": {"valence offset": {"bar": "missed, with a mean error in a change of 0.92 eV, against a bar of 0.35 and 1.76 for predicting no change", "least_change_taken_as_resolved": "0.95 eV"}, "conduction offset": {"bar": "missed, with a mean error in a change of 0.70 eV, against a bar of 0.35 and 1.42 for predicting no change", "least_change_taken_as_resolved": "0.95 eV"}}}, "known_limit": "Our DFT code often warns that a k-mesh, which is shifted off Γ, lacks the crystal's symmetry. For 107 bulk crystals with that warning, the HSE06 gaps were within 0.1 eV of VASP's. Its effect on the slabs is untested.", "warnings": ["Nothing tests how far the two crystals would react in time, or whether this interface could be grown. Other faces, endings or oxygen contents can give very different values."], "caution": "Some of these results are doubtful; see the notes after them.", "substrate": {"formula": "TeO2", "space_group": "P4_12_12", "lattice_lengths_A": [4.776, 4.776, 7.6], "face": "(101)", "cells_in_the_ending": 1, "outer_planes_before_relaxing": "TeO₂, TeO at 0.9 Å, O at 1.2 Å, TeO at 1.7 Å", "on_the_relaxed_bare_face": "each element's outermost atom lies at a depth of 0.0 Å for O and 0.1 Å for Te", "hse06_gap_eV": 4.12, "r2scan_rvv10_gap_without_spin_orbit_coupling_eV": 3.46, "spin_orbit_coupling_included": true, "bare_ionisation_energy_eV": 7.07, "bare_electron_affinity_eV": 2.94}, "film": {"formula": "PbS", "space_group": "Fm-3m", "lattice_lengths_A": [5.944, 5.944, 5.944], "face": "(100)", "cells_in_the_ending": 1, "outer_planes_before_relaxing": "PbS, PbS at 3.0 Å", "on_the_relaxed_bare_face": "each element's outermost atom lies at a depth of 0.0 Å for Pb and 0.1 Å for S", "note": "The lattice lengths are the unstrained crystal's, and the bare levels the strained film's.", "hse06_gap_eV": 0.3, "r2scan_rvv10_gap_without_spin_orbit_coupling_eV": 0.59, "spin_orbit_coupling_included": true, "bare_ionisation_energy_eV": 4.31, "bare_electron_affinity_eV": 4.01}, "fit": "5 cells of PbS(100) on 2 of TeO₂(101), with [031] along [10-1], in 85.7 Å² and 200 atoms; the film is strained by +1.6% and −4.5% in the plane and +0.6% along its normal", "values": {"valence_offset_eV": 2.8, "conduction_offset_eV": -1.02, "work_of_separation_J_per_m2": 0.46, "shortest_distance_across_A": 2.52, "interface_dipole_eV": 0.05, "alignment": "straddling (type I), with the lower conduction edge in PbS and the higher valence edge in PbS"}, "standard_errors": {}, "definitions": {"valence_offset_eV": "The film's valence edge less the substrate's.", "conduction_offset_eV": "The film's conduction edge less the substrate's.", "work_of_separation_J_per_m2": "The energy to part the interface into two relaxed slabs, with the film still strained.", "shortest_distance_across_A": "The shortest distance between an atom of the substrate and one of the film.", "interface_dipole_eV": "How far joining raises the film's levels against the substrate's, from where a common vacuum level puts them."}, "search": ["the learned potential PET-MAD, with D3's dispersion, relaxed 32 placings, and has a work of separation of 0.49 J/m² for this one", "TeO₂ ends, before relaxing and in one cell of its face, in TeO₂, TeO at 0.9 Å, O at 1.2 Å, TeO at 1.7 Å", "PbS ends, before relaxing and in one cell of its face, in PbS, PbS at 3.0 Å"], "other_endings": [], "bonding": "shortest distance across 2.52 Å (Pb–O, the film's atom first); contacts within 1.17 times their covalent radii and 0.7 Å of both atoms' shortest: none", "structure": {"cell_A": [[0.0, 8.976, 0.0], [-9.552, 0.0, 0.0], [0.0, 0.0, 56.0]], "symbols": "Te O O O Te O O Te O O O Te Te O O O Te O O Te O O O Te Te O O O Te O O Te O O O Te Te O O O Te O O Te O O O Te Te O O O Te O O Te O O O Te Te O O O Te O O Te O O O Te Te O O O Te O O Te O O O Te Te O O O Te O O Te O O O Te Te O O O Te O O Te O O O Te Te O O O Te O O Te O O O Te Pb S Pb S Pb S Pb S Pb S Pb S Pb S Pb S Pb S Pb S Pb S Pb S Pb S Pb S Pb S Pb S Pb S Pb S Pb S Pb S Pb S Pb S Pb S Pb S Pb S Pb S Pb S Pb S Pb S Pb S Pb S Pb S Pb S Pb S Pb S Pb S Pb S Pb S Pb S Pb S", "substrate_atoms": 120, "positions_from_the_learned_potential_A": [[-0.04, 7.47, 6.84], [-4.05, 5.41, 6.98], [-0.91, 0.23, 6.74], [-0.75, 2.97, 7.24], [-2.1, 1.7, 7.57], [-1.4, 6.71, 7.92], [-3.74, 8.15, 8.33], [-4.61, 4.39, 8.46], [-3.21, 3.12, 8.72], [-3.16, 5.57, 9.61], [-1.66, 1.05, 9.31], [-2.5, 7.32, 9.6], [-0.09, 1.4, 10.75], [-4.12, 7.74, 10.91], [-0.65, 3.18, 10.96], [-1.15, 5.8, 11.47], [-2.28, 4.29, 11.77], [-1.23, 0.51, 11.97], [-3.62, 1.86, 12.39], [-4.67, 7.05, 12.6], [-3.54, 5.57, 12.88], [-3.04, 8.14, 13.41], [-1.73, 3.69, 13.47], [-2.5, 0.96, 13.61], [-0.11, 3.95, 14.8], [-4.12, 1.22, 14.94], [-0.66, 5.74, 15.0], [-1.16, 8.32, 15.53], [-2.28, 6.83, 15.82], [-1.23, 3.05, 16.02], [-3.62, 4.4, 16.44], [-4.67, 0.62, 16.64], [-3.54, 8.11, 16.93], [-3.04, 1.71, 17.45], [-1.73, 6.23, 17.52], [-2.5, 3.5, 17.65], [-0.11, 6.49, 18.85], [-4.12, 3.76, 18.98], [-0.66, 8.29, 19.05], [-1.16, 1.88, 19.57], [-2.28, 0.4, 19.86], [-1.23, 5.59, 20.06], [-3.62, 6.94, 20.48], [-4.66, 3.16, 20.7], [-3.55, 1.65, 21.04], [-3.05, 4.26, 21.54], [-1.68, 8.71, 21.54], [-2.46, 6.05, 21.68], [-0.07, 0.13, 22.8], [-4.05, 6.42, 23.16], [-0.75, 1.86, 22.95], [-0.96, 4.34, 23.7], [-2.26, 2.96, 24.08], [-1.27, 8.17, 24.02], [-3.78, 0.5, 24.72], [-4.59, 5.68, 24.81], [-3.32, 4.34, 25.2], [-3.07, 6.93, 25.74], [-1.6, 2.21, 25.63], [-2.33, 8.67, 25.63], [-4.82, 7.47, 6.84], [-8.83, 5.41, 6.98], [-5.68, 0.23, 6.74], [-5.52, 2.97, 7.24], [-6.88, 1.7, 7.57], [-6.18, 6.71, 7.92], [-8.52, 8.15, 8.33], [-9.38, 4.39, 8.46], [-7.99, 3.12, 8.72], [-7.93, 5.57, 9.61], [-6.44, 1.05, 9.31], [-7.28, 7.32, 9.6], [-4.87, 1.4, 10.75], [-8.89, 7.74, 10.91], [-5.42, 3.18, 10.96], [-5.92, 5.8, 11.47], [-7.05, 4.29, 11.77], [-6.01, 0.51, 11.97], [-8.4, 1.86, 12.39], [-9.44, 7.05, 12.6], [-8.32, 5.57, 12.88], [-7.82, 8.14, 13.41], [-6.51, 3.69, 13.47], [-7.27, 0.96, 13.61], [-4.88, 3.95, 14.8], [-8.9, 1.22, 14.94], [-5.43, 5.74, 15.0], [-5.93, 8.32, 15.53], [-7.05, 6.83, 15.82], [-6.01, 3.05, 16.02], [-8.4, 4.4, 16.44], [-9.44, 0.62, 16.64], [-8.32, 8.11, 16.93], [-7.82, 1.71, 17.45], [-6.51, 6.23, 17.52], [-7.27, 3.5, 17.65], [-4.88, 6.49, 18.85], [-8.9, 3.76, 18.98], [-5.43, 8.29, 19.05], [-5.93, 1.88, 19.57], [-7.05, 0.4, 19.86], [-6.01, 5.59, 20.06], [-8.4, 6.94, 20.48], [-9.45, 3.17, 20.7], [-8.33, 1.66, 21.02], [-7.81, 4.26, 21.52], [-6.48, 8.74, 21.57], [-7.24, 6.05, 21.69], [-4.93, 0.07, 22.93], [-8.83, 6.38, 23.17], [-5.54, 1.83, 23.12], [-5.73, 4.44, 23.64], [-7.03, 3.06, 24.05], [-6.15, 8.11, 24.13], [-8.41, 0.8, 24.5], [-9.48, 5.71, 24.81], [-8.06, 4.52, 25.23], [-8.33, 7.35, 25.86], [-6.4, 2.49, 25.7], [-7.23, 8.86, 25.65], [-8.15, 1.26, 49.26], [-1.45, 2.16, 49.19], [-1.46, 2.16, 46.4], [-8.14, 1.27, 46.46], [-8.15, 1.27, 43.3], [-1.46, 2.17, 43.3], [-1.46, 2.17, 40.31], [-8.15, 1.27, 40.31], [-8.15, 1.27, 37.32], [-1.46, 2.17, 37.32], [-1.46, 2.17, 34.33], [-8.15, 1.27, 34.33], [-8.2, 1.32, 31.21], [-1.45, 2.18, 31.28], [-1.48, 2.29, 28.18], [-8.25, 1.26, 28.27], [-4.33, 3.06, 49.26], [-7.18, 3.96, 49.19], [-7.19, 3.96, 46.4], [-4.32, 3.06, 46.46], [-4.33, 3.06, 43.3], [-7.19, 3.96, 43.3], [-7.19, 3.96, 40.31], [-4.33, 3.06, 40.31], [-4.33, 3.06, 37.32], [-7.19, 3.96, 37.32], [-7.19, 3.96, 34.33], [-4.33, 3.06, 34.33], [-4.36, 3.1, 31.24], [-7.2, 3.94, 31.33], [-7.06, 3.77, 27.72], [-4.37, 3.09, 28.46], [-6.24, 6.65, 49.26], [-9.09, 7.55, 49.19], [-9.1, 7.55, 46.4], [-6.23, 6.65, 46.46], [-6.24, 6.65, 43.3], [-9.1, 7.55, 43.3], [-9.1, 7.55, 40.31], [-6.24, 6.65, 40.31], [-6.24, 6.65, 37.32], [-9.1, 7.55, 37.32], [-9.1, 7.55, 34.33], [-6.24, 6.65, 34.33], [-6.21, 6.58, 31.22], [-9.08, 7.55, 31.36], [-8.96, 7.44, 28.51], [-6.26, 6.64, 28.42], [-2.41, 8.44, 49.26], [-5.27, 0.37, 49.19], [-5.28, 0.37, 46.4], [-2.41, 8.45, 46.46], [-2.41, 8.45, 43.3], [-5.28, 0.37, 43.3], [-5.28, 0.37, 40.31], [-2.41, 8.45, 40.31], [-2.41, 8.45, 37.32], [-5.28, 0.37, 37.32], [-5.28, 0.37, 34.33], [-2.41, 8.45, 34.33], [-2.39, 8.47, 31.35], [-5.3, 0.37, 31.28], [-5.2, 0.38, 28.54], [-2.53, 8.5, 28.59], [-0.5, 4.85, 49.26], [-3.36, 5.75, 49.19], [-3.37, 5.75, 46.4], [-0.5, 4.86, 46.46], [-0.5, 4.86, 43.3], [-3.37, 5.76, 43.3], [-3.37, 5.76, 40.31], [-0.5, 4.86, 40.31], [-0.5, 4.86, 37.32], [-3.37, 5.76, 37.32], [-3.37, 5.76, 34.33], [-0.5, 4.86, 34.33], [-0.46, 4.82, 31.23], [-3.34, 5.77, 31.24], [-3.29, 5.77, 28.35], [-0.55, 4.89, 28.33]], "relaxed_positions_A": [[-0.04, 7.47, 6.84], [-4.05, 5.41, 6.98], [-0.91, 0.23, 6.74], [-0.75, 2.97, 7.24], [-2.1, 1.7, 7.57], [-1.4, 6.71, 7.92], [-3.74, 8.15, 8.33], [-4.61, 4.39, 8.46], [-3.21, 3.12, 8.72], [-3.16, 5.57, 9.61], [-1.66, 1.05, 9.31], [-2.5, 7.32, 9.6], [-0.09, 1.4, 10.75], [-4.12, 7.74, 10.91], [-0.65, 3.18, 10.96], [-1.15, 5.8, 11.47], [-2.28, 4.29, 11.77], [-1.23, 0.51, 11.97], [-3.62, 1.86, 12.39], [-4.67, 7.05, 12.6], [-3.54, 5.57, 12.88], [-3.04, 8.14, 13.41], [-1.73, 3.69, 13.47], [-2.5, 0.96, 13.61], [-0.11, 3.95, 14.8], [-4.12, 1.22, 14.94], [-0.66, 5.74, 15.0], [-1.16, 8.32, 15.53], [-2.28, 6.83, 15.82], [-1.23, 3.05, 16.02], [-3.62, 4.4, 16.44], [-4.67, 0.62, 16.64], [-3.54, 8.11, 16.93], [-3.04, 1.71, 17.45], [-1.73, 6.23, 17.52], [-2.5, 3.5, 17.65], [-0.11, 6.49, 18.85], [-4.12, 3.76, 18.98], [-0.66, 8.29, 19.05], [-1.16, 1.88, 19.57], [-2.28, 0.4, 19.86], [-1.23, 5.59, 20.06], [-3.62, 6.94, 20.48], [-4.65, 3.15, 20.7], [-3.54, 1.65, 21.0], [-3.05, 4.26, 21.52], [-1.69, 8.7, 21.52], [-2.48, 6.05, 21.68], [-0.07, 0.12, 22.81], [-4.07, 6.39, 23.11], [-0.75, 1.84, 22.92], [-0.97, 4.34, 23.68], [-2.26, 2.96, 24.05], [-1.28, 8.15, 23.97], [-3.77, 0.48, 24.72], [-4.59, 5.68, 24.77], [-3.34, 4.33, 25.15], [-3.05, 6.91, 25.66], [-1.62, 2.2, 25.6], [-2.31, 8.64, 25.61], [-4.82, 7.47, 6.84], [-8.83, 5.41, 6.98], [-5.68, 0.23, 6.74], [-5.52, 2.97, 7.24], [-6.88, 1.7, 7.57], [-6.18, 6.71, 7.92], [-8.52, 8.15, 8.33], [-9.38, 4.39, 8.46], [-7.99, 3.12, 8.72], [-7.93, 5.57, 9.61], [-6.44, 1.05, 9.31], [-7.28, 7.32, 9.6], [-4.87, 1.4, 10.75], [-8.89, 7.74, 10.91], [-5.42, 3.18, 10.96], [-5.92, 5.8, 11.47], [-7.05, 4.29, 11.77], [-6.01, 0.51, 11.97], [-8.4, 1.86, 12.39], [-9.44, 7.05, 12.6], [-8.32, 5.57, 12.88], [-7.82, 8.14, 13.41], [-6.51, 3.69, 13.47], [-7.27, 0.96, 13.61], [-4.88, 3.95, 14.8], [-8.9, 1.22, 14.94], [-5.43, 5.74, 15.0], [-5.93, 8.32, 15.53], [-7.05, 6.83, 15.82], [-6.01, 3.05, 16.02], [-8.4, 4.4, 16.44], [-9.44, 0.62, 16.64], [-8.32, 8.11, 16.93], [-7.82, 1.71, 17.45], [-6.51, 6.23, 17.52], [-7.27, 3.5, 17.65], [-4.88, 6.49, 18.85], [-8.9, 3.76, 18.98], [-5.43, 8.29, 19.05], [-5.93, 1.88, 19.57], [-7.05, 0.4, 19.86], [-6.01, 5.59, 20.06], [-8.4, 6.94, 20.48], [-9.44, 3.17, 20.7], [-8.32, 1.67, 20.99], [-7.83, 4.26, 21.51], [-6.5, 8.74, 21.56], [-7.27, 6.05, 21.7], [-4.95, 0.06, 22.96], [-8.84, 6.35, 23.14], [-5.54, 1.83, 23.11], [-5.75, 4.42, 23.64], [-7.04, 3.04, 24.04], [-6.17, 8.12, 24.12], [-8.46, 0.77, 24.5], [-9.47, 5.7, 24.8], [-8.05, 4.53, 25.21], [-8.38, 7.34, 25.82], [-6.46, 2.42, 25.68], [-7.3, 8.88, 25.71], [-8.19, 1.21, 49.17], [-1.49, 2.11, 49.1], [-1.5, 2.11, 46.31], [-8.18, 1.22, 46.37], [-8.19, 1.22, 43.2], [-1.51, 2.12, 43.2], [-1.51, 2.12, 40.21], [-8.19, 1.22, 40.21], [-8.19, 1.22, 37.22], [-1.51, 2.12, 37.22], [-1.51, 2.12, 34.23], [-8.19, 1.22, 34.23], [-8.22, 1.23, 31.21], [-1.5, 2.1, 31.2], [-1.52, 2.22, 28.12], [-8.34, 1.14, 28.08], [-4.37, 3.01, 49.17], [-7.22, 3.91, 49.1], [-7.23, 3.91, 46.31], [-4.36, 3.01, 46.37], [-4.37, 3.01, 43.2], [-7.24, 3.91, 43.2], [-7.24, 3.91, 40.21], [-4.37, 3.01, 40.21], [-4.37, 3.01, 37.22], [-7.24, 3.91, 37.22], [-7.24, 3.91, 34.23], [-4.37, 3.01, 34.23], [-4.39, 3.03, 31.19], [-7.26, 3.86, 31.14], [-7.12, 3.74, 27.8], [-4.42, 3.02, 28.37], [-6.28, 6.6, 49.17], [-9.14, 7.5, 49.1], [-9.14, 7.5, 46.31], [-6.27, 6.6, 46.37], [-6.28, 6.6, 43.2], [-9.15, 7.5, 43.2], [-9.15, 7.5, 40.21], [-6.28, 6.6, 40.21], [-6.28, 6.6, 37.22], [-9.15, 7.5, 37.22], [-9.15, 7.5, 34.23], [-6.28, 6.6, 34.23], [-6.25, 6.51, 31.17], [-9.14, 7.48, 31.29], [-9.02, 7.35, 28.46], [-6.3, 6.57, 28.31], [-2.46, 8.39, 49.17], [-5.31, 0.32, 49.1], [-5.32, 0.32, 46.31], [-2.45, 8.4, 46.37], [-2.46, 8.4, 43.2], [-5.33, 0.32, 43.2], [-5.33, 0.32, 40.21], [-2.46, 8.4, 40.21], [-2.46, 8.4, 37.22], [-5.33, 0.32, 37.22], [-5.33, 0.32, 34.23], [-2.46, 8.4, 34.23], [-2.42, 8.4, 31.31], [-5.36, 0.3, 31.2], [-5.23, 0.33, 28.47], [-2.6, 8.43, 28.49], [-0.55, 4.8, 49.17], [-3.4, 5.7, 49.1], [-3.41, 5.7, 46.31], [-0.54, 4.81, 46.37], [-0.55, 4.81, 43.2], [-3.42, 5.71, 43.2], [-3.42, 5.71, 40.21], [-0.55, 4.81, 40.21], [-0.55, 4.81, 37.22], [-3.42, 5.71, 37.22], [-3.42, 5.71, 34.23], [-0.55, 4.81, 34.23], [-0.5, 4.74, 31.18], [-3.4, 5.7, 31.15], [-3.34, 5.69, 28.29], [-0.59, 4.8, 28.22]], "largest_force_eV_per_A": 0.053}, "notes_on_the_results": {"warnings": ["Spin–orbit coupling may close or invert PbS's gap, so its edges may be out by a few tenths of an eV.", "The comparison with measurements had no search of the whole zone, and took every spin–orbit shift from r²SCAN, so it doesn't test how the edges of PbS are found here."]}, "run_times": ["structure search with the learned potential PET-MAD and D3 (200 atoms): 522 s on 16 vCPUs (Intel Xeon).", "r²SCAN+rVV10 potentials and edges of a bulk crystal in our DFT code, 2 runs (2 to 12 atoms): 5 s each on 16 vCPUs (AMD EPYC).", "HSE06 band edges of a bulk crystal in our DFT code, 2 runs (2 to 12 atoms): 8 to 10 s each on 16 vCPUs (AMD EPYC).", "r²SCAN+rVV10 relaxation of a slab in our DFT code, 3 runs (80 to 200 atoms): 39 to 875 s each on 16 vCPUs (AMD EPYC, Intel Xeon).", "r²SCAN+rVV10 single point of a slab in our DFT code, 3 runs (80 to 200 atoms): 42 to 211 s each on 16 vCPUs (AMD EPYC).", "HSE06 band edges of TeO₂, at listed points and over the zone, in our DFT code (12 atoms): 17 s on 16 vCPUs (AMD EPYC).", "HSE06 band edges of PbS, at listed points and over the zone, in our DFT code (2 atoms): 9 s on 16 vCPUs (AMD EPYC).", "HSE06 band edges of PbS over the zone, without and with spin–orbit coupling, each started from r²SCAN, in our DFT code (2 atoms): 54 s on 16 vCPUs (Intel Xeon)."]}